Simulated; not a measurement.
{"formula": "La3MgPd8", "space_group": "R3m", "property": "plasma frequency and Fermi velocity", "method": {"name": "r²SCAN", "program": "The DFT code and BoltzTraP2 26.3.1", "known_error": "In our tests on 28 metals, its plasma frequencies missed the measured ones by 13% in the median and were mostly too high, most of all in the magnets Fe and FeSn, at 1.7 and 2.6 times the measured."}, "notes": ["BoltzTraP2 interpolated the bands from 290 irreducible k-points. The sums over the Fermi surface are at 300 K, without spin–orbit coupling. The plasma frequency is Drude's, unscreened. All electrons are taken to have one mean free path λ, which isn't calculated. Correlations that make electrons heavier are left out."], "structure": {"cell": {"a": 5.47, "c": 26.887}, "sites": [["Mg", "3a", 0, 0, 0], ["La", "3a", 0, 0, 0.1238], ["La", "3a", 0, 0, 0.5098], ["La", "3a", 0, 0, 0.6383], ["Pd", "3a", 0, 0, 0.3207], ["Pd", "3a", 0, 0, 0.8202], ["Pd", "9b", 0.1659, 0.8341, 0.4028], ["Pd", "9b", 0.1661, 0.8339, 0.9044]], "relaxed_in": "r²SCAN", "starting_structure": "a guess, made by putting other elements into a known structure and scaling its cell"}, "values": {"plasma_frequency_eV": 2.64, "rms_fermi_velocity_1e5_m_per_s": 3.84, "resistivity_times_mean_free_path_1e-16_ohm_m2": 28.2, "lowest_plasma_frequency_eV": 2.26, "highest_plasma_frequency_eV": 2.81, "resistivity_times_mean_free_path_along_best_axis_1e-16_ohm_m2": 24.7, "resistivity_times_mean_free_path_along_worst_axis_1e-16_ohm_m2": 39.3}, "ground_state": {"method": "r²SCAN", "program": "dft", "energy_above_hull_meV_per_atom": 53, "magnetic_order": "none"}, "notes_on_the_results": {"notes": ["The plasma frequency is 2.81 eV in the ab plane and 2.26 along c, with a root mean square of 2.64. On their own k-mesh, these sums have 0.35 states per eV and atom at the Fermi level.", "The resistivity times λ is 24.7 × 10⁻¹⁶ Ω m² in the ab plane and 39.3 along c, with a harmonic mean of 28.2."]}, "run_times": {"this_property": ["r²SCAN single point with band energies (12 atoms, 196 k-points, bands at 48 k-points): 50 s on 4 vCPUs (Intel Xeon).", "r²SCAN single point with band energies, 4 runs (12 atoms, 196 k-points): from 14 s (bands at 98 k-points) to 84 s (bands at 320 k-points) on 16 vCPUs, summing to 3.5 min.", "BoltzTraP2, band interpolation and Boltzmann transport, 3 runs (12 atoms): from 2 s (8 bands, 48 irreducible k-points) to 2 s (9 bands, 290 irreducible k-points) on 4 vCPUs (AMD EPYC), summing to 6 s.", "Together these used 61 vCPU-minutes."]}}